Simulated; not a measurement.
{"formula": "Sn6PoSe5", "space_group": "C2/m", "property": "orbital make-up of the electronic states", "method": {"name": "r²SCAN+rVV10, with Löwdin's projections of the states", "program": "our DFT code", "known_error": "In our tests on 61 crystals, our DFT code and VASP agreed within 0.05 eV on a centre and 1 point on a share nine times in ten, but another choice of orbitals often changes a share by 10 to 60% of itself, and typically moves a centre by 0.1 eV, or by 0.3 for an early metal's d and 0.7 for a metal's p."}, "notes": ["Our DFT code projects the states on free atoms' orbitals, made orthogonal by Löwdin's method, and our own script averages over energy, so counts and shares are approximate.", "A shell's centre is the mean energy of the middle 80% of its filled states, over all its element's atoms, and its marks are the means around their 10% and 90% points. Its count includes its share of the bonds, so a formally empty shell has one too.", "Energies are from the Fermi level, and states are counted down to −17 eV. A shell may have gaps between its marks, so its centre is a mean and needn't be a level. Weight in a distant band can pull a mark far out, and the centre too.", "Densities of states are of both spins, and are converged to about 5%, except beside narrow peaks and in dips. Those at the Fermi level are averaged over about 0.1 eV, so beside a steep edge they take in its tail.", "The rest of the states lies in shells that aren't named, such as most elements' outer s, or in no orbital, as between the atoms.", "These states are calculated without spin–orbit coupling, which would split Po 6p, Se 4p and Sn 5p.", "The remaining notes are on the crystal's structure and ground state.", "Nearly all the compounds of Po from which the hull is built are copies of like elements' compounds, so a missing competing phase is likelier than usual.", "The ground state's two gaps alone don't show whether spin–orbit coupling has inverted the bands."], "caution": "The crystal's structure or ground state is in some doubt; see the notes after the results.", "values": {"filled_shells": {"Sn 5s": {"electrons_per_atom": 1.9, "centre_eV": -6.48, "lower_mark_eV": -9.2, "upper_mark_eV": -1.3}, "Sn 5p": {"electrons_per_atom": 1.8, "centre_eV": null, "lower_mark_eV": null, "upper_mark_eV": -1.5}, "Po 6p": {"electrons_per_atom": 4.2, "centre_eV": -3.15, "lower_mark_eV": -7.1, "upper_mark_eV": -1.0}, "Se 4p": {"electrons_per_atom": 4.5, "centre_eV": -3.6, "lower_mark_eV": -7.0, "upper_mark_eV": -1.4}}, "states_at_the_fermi_level_per_eV_per_atom": 0.002, "mean_states_per_eV_per_atom_in_ranges_from_the_fermi_level": {"−1.5 to 0 eV": 0.35, "−0.3 to 0 eV": 0.032, "0 to 0.3 eV": 0.039, "0 to 1.5 eV": 0.41}, "shares_at_the_fermi_level_percent": {"Sn 5p": 54, "Se 4p": 15, "Sn 5s": 11, "Po 6p": 5, "the rest": 15}, "states_at_the_fermi_level_per_eV_per_atom_of_its_element": {"Sn 5s": 0.0, "Sn 5p": 0.002, "Po 6p": 0.001, "Se 4p": 0.001}}, "structure": {"cell": {"a": 7.416, "b": 12.921, "c": 7.435, "beta": 109.72}, "sites": [["Sn", "4i", 0.2593, 0, 0.738], ["Sn", "8j", 0.2399, 0.3257, 0.7446], ["Po", "2a", 0, 0, 0], ["Se", "2d", 0, 0.5, 0.5], ["Se", "4g", 0, 0.3304, 0], ["Se", "4h", 0, 0.1593, 0.5]], "relaxed_in": "r²SCAN+rVV10", "starting_structure": "a guess, made by putting other elements into another crystal's structure, with its cell estimated from like compounds, by learned potentials and a fit to DFT's volumes"}, "ground_state": {"method": "r²SCAN+rVV10", "program": "our DFT code", "energy_above_hull_meV_per_atom": 55, "magnetic_order": "none"}, "notes_on_the_results": {"notes": ["Part of Sn 5p lies far down, among the s bands, which pull its lower mark down to −12.6 eV, and can pull its centre too, which comes out at −4.49 eV, so neither is given as a value.", "Within 1.5 eV of the Fermi level the density of states, per eV and atom and averaged over about 0.1 eV, is highest (0.70) at +1.15 eV. Within 1.5 eV of the Fermi level it is lowest (0.002) at the Fermi level.", "The remaining notes are on the crystal's structure and ground state.", "The ground state's bands, in r²SCAN+rVV10, touch or overlap only slightly, and that functional can close a real gap."]}, "run_times": {"this_property": ["Our DFT code, r²SCAN+rVV10 single point with density of states (12 atoms, 5×5×5 k-mesh, 1,210-point k-mesh for the density of states): 47 s on 16 vCPUs (AMD EPYC)."]}}